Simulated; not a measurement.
{"series": "Ru at the Σ5 (210)[001] symmetric tilt boundary of fcc metals", "what_changes": "the host", "about": "These values are gathered from the members' own records, and the series may have further members that aren't given here. A pair of members is compared in the methods that have both. The methods disagree on it if two put it in opposite orders, each by more than any stated margin, and it's otherwise too close to tell if one is within that margin. Signs are counted likewise. A percentage is null where the mean size is within the margin. Agreement between methods doesn't show that they're right.", "quantities": [{"quantity": "segregation energy, in eV: the guest's lowest form at the boundary less its lowest in the bulk, so negative where it's bound", "methods_and_checks": ["r²SCAN relaxations, from a learned potential's search, with the other methods as single points on those structures, scaled to their own lattices. They're at 0 K, with one guest in a small periodic cell. In our tests on 14 cases in metals, twice the area moved the lowest segregation energy by 0.04 eV on average (6% of the mean size, and at most 0.20 eV), and the change in the work of separation by 0.05 eV on average (5% of the mean size, and at most 0.39 eV). Harder searches on other potentials found a form over 0.05 eV lower, in the bulk or at the boundary, in none of 40 random cases, and on the faces in 1 of 40. This sort missed its lab check, of segregation energies in metals. Differences between guests' enthalpies in one metal were off by 0.43 eV, or 139% of their measured size. The median of three of our higher-energy boundaries stood for a polycrystal. Ours is the lowest site's energy at 0 K, while a measurement is made hot, and averages over many sites."], "members": [{"member": "Cu", "r²SCAN": -0.08, "PBEsol": -0.07, "RPBE": 0.03}, {"member": "Rh", "r²SCAN": -0.07, "PBEsol": -0.05, "RPBE": -0.05}, {"member": "Ir", "r²SCAN": -0.01, "PBEsol": -0.01, "RPBE": -0.01}], "agreement": {"margin": 0.05, "all methods": {"on_each_member's_sign": {"agree": 0, "disagree": 0, "too_close_to_tell": 3}, "on_each_pair's_order": {"agree": 0, "disagree": 0, "too_close_to_tell": 3}}, "PBEsol against r²SCAN": {"on_each_member's_sign": {"agree": 1, "disagree": 0, "too_close_to_tell": 2}, "on_each_pair's_order": {"agree": 1, "disagree": 0, "too_close_to_tell": 2}, "mean_difference": 0.01, "mean_absolute_difference_as_percent_of_the_mean_size": 18.8, "mean_absolute_difference_in_changes_between_members_as_percent_of_their_mean_size": null}, "RPBE against r²SCAN": {"on_each_member's_sign": {"agree": 0, "disagree": 0, "too_close_to_tell": 3}, "on_each_pair's_order": {"agree": 0, "disagree": 0, "too_close_to_tell": 3}, "mean_difference": 0.0433, "mean_absolute_difference_as_percent_of_the_mean_size": 81.2, "mean_absolute_difference_in_changes_between_members_as_percent_of_their_mean_size": null}}}, {"quantity": "change in the ideal work of separation, in eV for each guest, when the boundary is parted into two free faces, with the guest in its lowest form on or just under either face", "methods_and_checks": ["r²SCAN relaxations, from a learned potential's search, with the other methods as single points on those structures, scaled to their own lattices. They're at 0 K, with one guest in a small periodic cell. In our tests on 14 cases in metals, twice the area moved the lowest segregation energy by 0.04 eV on average (6% of the mean size, and at most 0.20 eV), and the change in the work of separation by 0.05 eV on average (5% of the mean size, and at most 0.39 eV). Harder searches on other potentials found a form over 0.05 eV lower, in the bulk or at the boundary, in none of 40 random cases, and on the faces in 1 of 40. This sort passed its lab check, of the sign of a guest's effect on cohesion in metals. Most of those measurements are loose, and the size of the change is unchecked."], "members": [{"member": "Cu", "r²SCAN": -0.04, "PBEsol": -0.04, "RPBE": -0.13}, {"member": "Rh", "note": "In r²SCAN, on the faces, the cell without the guest is magnetic, which may be an artefact.", "r²SCAN": 0.02, "PBEsol": 0.0, "RPBE": 0.01}, {"member": "Ir", "note": "So its faces are metastable, and the value of a guest that disturbs them is unsure by up to about 0.5 eV.", "r²SCAN": -0.03, "PBEsol": -0.02, "RPBE": -0.03}], "agreement": {"margin": 0.05, "all methods": {"on_each_member's_sign": {"agree": 0, "disagree": 0, "too_close_to_tell": 3}, "on_each_pair's_order": {"agree": 0, "disagree": 0, "too_close_to_tell": 3}}, "PBEsol against r²SCAN": {"on_each_member's_sign": {"agree": 0, "disagree": 0, "too_close_to_tell": 3}, "on_each_pair's_order": {"agree": 0, "disagree": 0, "too_close_to_tell": 3}, "mean_difference": -0.00333, "mean_absolute_difference_as_percent_of_the_mean_size": null, "mean_absolute_difference_in_changes_between_members_as_percent_of_their_mean_size": null}, "RPBE against r²SCAN": {"on_each_member's_sign": {"agree": 0, "disagree": 0, "too_close_to_tell": 3}, "on_each_pair's_order": {"agree": 1, "disagree": 0, "too_close_to_tell": 2}, "mean_difference": -0.0333, "mean_absolute_difference_as_percent_of_the_mean_size": null, "mean_absolute_difference_in_changes_between_members_as_percent_of_their_mean_size": null}}}]}